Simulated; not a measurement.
{"formula": "Cs2PaSe3", "space_group": "C2/m", "property": "effective masses", "method": {"name": "r²SCAN+rVV10 without spin–orbit coupling or phonons, as the bare bands' conductivity masses, averaged over each edge's carriers at 300 K", "program": "The DFT code and BoltzTraP2 26.3.1"}, "notes": ["A carrier's mass is the harmonic mean over directions.", "The distance to the next band is the least at one k-point, among the states within 0.1 eV of the edge.", "The moments are held in their order, which a real crystal may have lost at 300 K. Another order, even of nearly the same energy, can halve or double a heavy mass.", "Values are capped at 50 mₑ. A heavier mass is only rough, and the interpolation's noise can make it far too light.", "In reality an actinide's 5f bands are much changed by spin–orbit coupling and by correlation, which are left out, so the figures for any edge that is made of them are only a rough guide.", "Coordinates of k are in the reciprocal axes of the conventional cell.", "The remaining notes are on the crystal's structure and ground state.", "Few compounds of Pa have been made, so a missing competing phase is likelier than usual.", "A partly filled 5f shell has several states in r²SCAN, and a calculation can end in one that is up to 0.1 eV per atom above the lowest, with another gap and another ranking of the magnetic orders.", "r²SCAN puts the filled 5f levels of protactinium too high and the empty ones too low, so the real gap may be much wider than r²SCAN's.", "With spin–orbit coupling a gap in r²SCAN+rVV10 is usually too narrow, so it needn't be nearer the real one than the gap without.", "r²SCAN+rVV10 can choose the wrong magnetic order, or give one to a crystal that really has none."], "caution": "Some of these results are doubtful; see the notes after them.", "structure": {"cell": {"a": 7.839, "b": 13.499, "c": 8.709, "beta": 107.58}, "sites": [["Cs", "2a", 0, 0, 0], ["Cs", "2d", 0, 0.5, 0.5], ["Cs", "4g", 0, 0.3527, 0], ["Pa", "4h", 0, 0.1682, 0.5], ["Se", "4i", 0.1763, 0, 0.6899], ["Se", "8j", 0.2363, 0.1955, 0.3015]], "relaxed_in": "r²SCAN+rVV10", "starting_structure": "a guess, made by putting other elements into another crystal's structure, and relaxing or resizing it with learned potentials"}, "values": {"electron_mass_mₑ": 9.0, "electron_masses_by_direction_mₑ": {"at 5° from a": 6.8, "at 5° from the normal to the ab plane": 8.3, "along b": 15}, "electron_density_of_states_mass_mₑ": 8.0, "effective_density_of_conduction_states_at_300_K_per_cm3": 5.7e+20, "conduction_bottom_at": "zone-boundary point k = (0.5, 0.5, −0.5)", "distance_to_the_next_conduction_band_of_its_spin_eV": 0.02, "hole_mass_mₑ": "over 50", "hole_masses_by_direction_mₑ": {"at 6° from a": "over 50", "along b": "over 50", "at 6° from the normal to the ab plane": "over 50"}, "hole_density_of_states_mass_mₑ": 27, "effective_density_of_valence_states_at_300_K_per_cm3": 3.6e+21, "valence_top_at": "Γ", "distance_to_the_next_valence_band_of_its_spin_eV": 1.53}, "ground_state": {"method": "r²SCAN+rVV10", "program": "dft", "energy_above_hull_meV_per_atom": 0, "magnetic_order": "antiferromagnetic"}, "notes_on_the_results": {"notes": ["The valence band comes within 0.02 eV of its top at the zone-boundary point k = (0.5, 0.5, −0.5) too.", "Holes, whose edge lies at Γ: 950 mₑ at 6° from a, 2000 along b and 3700 at 6° from the normal to the ab plane, with a harmonic mean of 1700. Their band comes within 0.02 eV of that edge at the zone-boundary point k = (0.5, 0.5, −0.5), where the gap counts as direct. Their density-of-states mass, with all bands and valleys, is 27.5 mₑ. At the edge's own wavevector, the next band of its spin lies 1.53 eV lower. Among the states within 0.1 eV of the edge, that vertical distance is no smaller.", "HSE06 puts a band edge in another valley, so the masses may differ from these.", "The gap of these bands, 0.91 eV, is well under HSE06's, 2.58, so their edges may be other states than the real ones, or have other shapes.", "The remaining notes are on the crystal's structure and ground state.", "The ground state's moments on protactinium are the spins alone, without the orbital moments that spin–orbit coupling brings. The real moments on protactinium, and their order, may be quite different, or they may vanish."], "on_the_method": {"known_error": "We have no test on magnets or on bands as narrow as its electrons' and holes', whose masses depend strongly on the functional, and whose real carriers often hop as small polarons."}}, "run_times": {"this_property": ["r²SCAN+rVV10 single point with band energies, 4 runs (12 atoms, 100 k-points, spin-polarised): from 51 s (bands at 42 k-points) to 3.5 min (bands at 320 k-points) on 16 vCPUs (Intel Xeon), summing to 8.1 min.", "BoltzTraP2, band interpolation and Boltzmann transport (12 atoms, 10 bands, 220 irreducible k-points): 3 s on 4 vCPUs (AMD EPYC).", "Together these used 2.2 vCPU-hours."]}}